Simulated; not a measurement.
{"material": "P2₁/m TaS₃(10-1) on Ibam Ba₂ZnSb₂(010)", "family": "metals on semiconductors and insulators", "design": {"substrate": "Ba2ZnSb2", "film": "TaS3", "fit": 1}, "method": "One abrupt interface between two stoichiometric slabs in vacuum, at 0 K, with the film strained to the substrate. Indices are on the axes of each space group's standard setting. Each crystal was relaxed beforehand in r²SCAN+rVV10 in VASP. The learned potential PET-MAD ranked its faces and endings, and with D3 chose the arrangement, and but for magnetic metals and some other magnets set the film's thinning and inner displacements and each slab's far face, which DFT holds as they are. r²SCAN+rVV10 in our DFT code (PAW, 480 eV, dipole correction) relaxed up to 6 Å on each side of the interface, and the same atoms of each slab alone, for up to three pairs of endings. The values are those of the pair with the highest work of separation less the cost of its two cuts, which is the potential's less what the bare slabs gain in DFT. Band edges are those of the unstrained bulk crystals in HSE06, plus any spin–orbit shift from r²SCAN in VASP, lined up by the atoms' potentials in each slab's middle, and followed to the interface along any field there.", "check_against_measurements": {"summary": "The barriers were compared with published measurements on 249 pairs, whatever face was measured and with a pair's two barriers related by its measured gap, and were 0.45 eV off for electrons and 0.53 for holes (root mean square), with the largest misses on wide gaps. Their differences between two substrates under one metal beat predicting none, though for electrons only narrowly without the gaps of over 5 eV, but those between two metals on one substrate didn't: they were 0.44 eV off against 0.38, though 70% of those measured at 0.2 eV or more had the right sign. The works were compared with those of 62 pairs, mostly from liquid drops on ceramics or glass and then raised by 28% (the median by which the solid metals' calculated surface energies exceed their liquids' measured surface tensions), and were 0.76 J/m² too high on average, most of all on nitrides, SiC and diamond, and their differences were worse than predicting none (1.04 against 0.54 J/m²). The dipole is unchecked. Where two metals' barriers were calculated to differ by 0.65 eV or more, the measured difference was typically a third of that, so a ranking of metals is the calculation's, and may not hold in real contacts. The 25 electron barriers that were calculated at 0.6 eV or less, with 1.5 eV or more for holes, were 0.5 eV too low on average. About a fifth of the library was added after this comparison: most of its magnets, ordered alloys and semimetals, every crystal of over 24 atoms, and those with Pr, Nd or a noble gas. Eleven electron barriers with those metals, seven of them Cr's, were then 0.77 eV off, or 0.43 without Cr on BN, which was 2.2 eV too low. Three more were stopped unfinished.", "properties": {"electron barrier": {"bar": "missed, with an error in a change of substrate of 0.63 eV, against a bar of 0.40 and 1.31 for predicting no change", "least_change_taken_as_resolved": "0.65 eV"}, "hole barrier": {"bar": "missed, with an error in a change of substrate of 0.80 eV, against a bar of 0.40 and 1.71 for predicting no change", "least_change_taken_as_resolved": "0.8 eV"}}, "failed": {"a barrier's change between two metals on one substrate": "an error of 0.44 eV, against a bar of 0.40 and 0.38 for predicting no change", "work of separation": "an error in a change of 1.04 J/m², against a bar of 0.45 and 0.54 for predicting no change"}}, "known_limit": "Against measurements of liquid metals on crystals with a gap, this method's works of separation did worse than predicting no change. They are those of ideal, clean faces, and can be many times the measured ones, above all on diamond, SiC and nitrides. Our DFT code often warns that a k-mesh, which is shifted off Γ, lacks the crystal's symmetry. For 107 bulk crystals with that warning, the HSE06 gaps were within 0.1 eV of VASP's. Its effect on the slabs is untested.", "warnings": ["Nothing tests how far the two crystals would react in time, or whether this interface could be grown. Other faces, endings or oxygen contents can give very different values."], "substrate": {"formula": "Ba2ZnSb2", "space_group": "Ibam", "lattice_lengths_A": [7.205, 14.174, 6.968], "face": "(010)", "cells_in_the_ending": 1, "outer_planes_before_relaxing": "Ba₂, Sb₂ at 0.4 Å, Zn₂ at 1.9 Å", "on_the_relaxed_bare_face": "each element's outermost atom lies at a depth of 0.0 Å for Ba, 0.3 Å for Sb and 1.9 Å for Zn", "hse06_gap_eV": 0.62, "r2scan_rvv10_gap_without_spin_orbit_coupling_eV": 0.56, "spin_orbit_coupling_included": true, "bare_ionisation_energy_eV": 2.99, "bare_electron_affinity_eV": 2.38}, "film": {"formula": "TaS3", "space_group": "P2_1/m", "lattice_lengths_A": [9.538, 3.348, 14.719], "face": "(10-1)", "cells_in_the_ending": 1, "outer_planes_before_relaxing": "S, S₃ at 0.7 Å, S at 1.0 Å, S at 1.4 Å", "on_the_relaxed_bare_face": "each element's outermost atom lies at a depth of 0.0 Å for S and 1.8 Å for Ta", "note": "The lattice lengths are the unstrained crystal's, and the bare levels the strained film's.", "bare_work_function_eV": 4.75}, "fit": "2 cells of TaS₃(10-1) on 2 of Ba₂ZnSb₂(010), with [010] along [001], in 100.4 Å² and 176 atoms; the film is strained by +4.1% and −3.6% in the plane and −0.4% along its normal", "values": {"electron_barrier_eV": 0.52, "hole_barrier_eV": 0.1, "work_of_separation_J_per_m2": 0.58, "shortest_distance_across_A": 2.64, "interface_dipole_eV": 1.85}, "standard_errors": {}, "definitions": {"electron_barrier_eV": "The substrate's conduction edge less the Fermi level.", "hole_barrier_eV": "The Fermi level less the substrate's valence edge.", "work_of_separation_J_per_m2": "The energy to part the interface into two relaxed slabs, with the film still strained.", "shortest_distance_across_A": "The shortest distance between an atom of the substrate and one of the film.", "interface_dipole_eV": "How far joining raises the film's levels against the substrate's, from where a common vacuum level puts them."}, "search": ["the learned potential PET-MAD, with D3's dispersion, relaxed 32 placings, and has a work of separation of 0.64 J/m² for this one", "Ba₂ZnSb₂ ends, before relaxing and in one cell of its face, in Ba₂, Sb₂ at 0.4 Å, Zn₂ at 1.9 Å", "TaS₃ ends, before relaxing and in one cell of its face, in S, S₃ at 0.7 Å, S at 1.0 Å, S at 1.4 Å"], "other_endings": [], "bonding": "shortest distance across 2.64 Å (S–Sb, the film's atom first); contacts within 1.17 times their covalent radii and 0.7 Å of both atoms' shortest: S–Sb 1.0 per nm² at 2.64 Å, S–Ba 11.0 per nm² at 3.04–3.55 Å", "structure": {"cell_A": [[6.968, 0.0, 0.0], [0.0, 14.409, 0.0], [0.0, 0.0, 57.6]], "symbols": "Ba Ba Sb Sb Zn Zn Sb Sb Ba Ba Ba Ba Sb Sb Zn Zn Sb Sb Ba Ba Ba Ba Sb Sb Zn Zn Sb Sb Ba Ba Ba Ba Sb Sb Zn Zn Sb Sb Ba Ba Ba Ba Sb Sb Zn Zn Sb Sb Ba Ba Ba Ba Sb Sb Zn Zn Sb Sb Ba Ba Ba Ba Sb Sb Zn Zn Sb Sb Ba Ba Ba Ba Sb Sb Zn Zn Sb Sb Ba Ba S S S S S S Ta Ta Ta S S S S S S Ta Ta Ta S S S S S S S S S S S S Ta Ta Ta S S S S S S Ta Ta Ta S S S S S S S S S S S S Ta Ta Ta S S S S S S Ta Ta Ta S S S S S S S S S S S S Ta Ta Ta S S S S S S Ta Ta Ta S S S S S S", "substrate_atoms": 80, "positions_from_the_learned_potential_A": [[0.0, 5.69, 7.07], [3.49, 1.53, 7.07], [3.49, 5.1, 7.42], [0.0, 2.13, 7.42], [1.75, 3.61, 8.99], [5.23, 3.61, 8.99], [3.49, 2.13, 10.5], [0.01, 5.09, 10.51], [0.01, 1.45, 10.92], [3.49, 5.76, 10.92], [3.48, 2.14, 14.09], [0.0, 5.07, 14.09], [0.0, 1.48, 14.46], [3.48, 5.73, 14.46], [5.23, 0.0, 16.03], [1.74, 0.0, 16.03], [0.0, 5.73, 17.59], [3.48, 1.48, 17.59], [3.48, 5.07, 17.96], [6.97, 2.14, 17.96], [0.0, 5.74, 21.17], [3.48, 1.46, 21.17], [3.48, 5.08, 21.55], [0.0, 2.12, 21.55], [1.74, 3.6, 23.11], [5.23, 3.6, 23.11], [3.48, 2.12, 24.68], [0.0, 5.08, 24.68], [6.97, 1.46, 25.05], [3.48, 5.74, 25.05], [3.49, 2.09, 28.2], [0.0, 5.07, 28.21], [0.0, 1.45, 28.67], [3.48, 5.68, 28.62], [5.25, 14.3, 30.25], [1.72, 14.3, 30.25], [0.0, 5.79, 31.61], [3.49, 1.61, 31.66], [3.49, 5.26, 32.32], [0.0, 2.39, 32.05], [0.0, 12.89, 7.07], [3.49, 8.74, 7.07], [3.49, 12.3, 7.42], [0.0, 9.34, 7.42], [1.75, 10.82, 8.99], [5.23, 10.82, 8.99], [3.49, 9.33, 10.5], [0.01, 12.29, 10.51], [0.01, 8.66, 10.92], [3.49, 12.97, 10.92], [3.48, 9.34, 14.09], [0.0, 12.27, 14.09], [0.0, 8.68, 14.46], [3.48, 12.93, 14.46], [5.23, 7.2, 16.03], [1.74, 7.2, 16.03], [0.0, 12.93, 17.59], [3.48, 8.68, 17.59], [3.48, 12.27, 17.96], [6.97, 9.34, 17.96], [0.0, 12.95, 21.17], [3.48, 8.67, 21.17], [3.48, 12.29, 21.55], [0.0, 9.33, 21.55], [1.74, 10.81, 23.11], [5.23, 10.81, 23.11], [3.48, 9.33, 24.68], [0.0, 12.29, 24.68], [6.97, 8.67, 25.05], [3.48, 12.95, 25.05], [3.48, 9.37, 28.22], [0.0, 12.22, 28.21], [0.0, 8.7, 28.57], [3.49, 12.95, 28.68], [5.24, 7.24, 30.13], [1.73, 7.24, 30.13], [0.01, 12.8, 31.66], [3.49, 8.69, 31.59], [3.49, 12.09, 32.55], [0.0, 9.17, 32.48], [1.75, 4.05, 50.53], [3.48, 13.19, 49.77], [3.49, 10.76, 49.75], [3.49, 1.5, 49.69], [3.49, 8.49, 49.51], [1.74, 5.62, 49.17], [3.49, 3.85, 48.69], [1.74, 0.08, 48.5], [1.75, 9.74, 48.21], [1.74, 12.13, 47.34], [1.75, 2.61, 47.39], [1.75, 7.46, 47.04], [3.49, 0.09, 46.67], [3.49, 4.96, 46.34], [3.49, 9.83, 46.37], [3.49, 12.23, 45.52], [3.49, 7.47, 45.2], [1.75, 3.71, 45.04], [3.49, 1.94, 44.58], [1.74, 13.44, 44.2], [1.75, 6.04, 44.02], [1.75, 11.25, 43.96], [1.75, 8.76, 43.93], [3.49, 3.51, 43.22], [1.75, 0.91, 41.59], [3.49, 10.05, 40.87], [3.49, 7.59, 40.84], [3.49, 12.78, 40.78], [3.49, 5.37, 40.6], [1.75, 2.47, 40.22], [3.49, 0.7, 39.77], [1.75, 11.35, 39.6], [1.75, 6.6, 39.29], [1.74, 8.99, 38.4], [1.76, 13.88, 38.46], [1.74, 4.31, 38.15], [3.49, 11.31, 37.78], [3.49, 1.86, 37.42], [3.49, 6.69, 37.46], [3.49, 9.07, 36.54], [3.49, 4.36, 36.36], [1.9, 0.56, 36.04], [3.49, 13.13, 35.82], [1.74, 10.36, 35.23], [1.77, 2.95, 35.06], [1.75, 7.92, 35.06], [1.75, 5.66, 35.03], [3.49, 0.44, 33.99], [5.23, 4.05, 50.53], [0.0, 13.19, 49.77], [0.0, 10.76, 49.75], [0.0, 1.5, 49.69], [0.0, 8.49, 49.51], [5.23, 5.62, 49.17], [0.0, 3.85, 48.69], [5.23, 0.08, 48.5], [5.23, 9.74, 48.21], [5.23, 12.13, 47.34], [5.23, 2.61, 47.39], [5.23, 7.46, 47.04], [0.0, 0.09, 46.67], [0.01, 4.96, 46.34], [0.0, 9.83, 46.37], [0.0, 12.23, 45.52], [0.0, 7.47, 45.2], [5.23, 3.71, 45.04], [0.0, 1.94, 44.58], [5.23, 13.44, 44.2], [5.23, 6.04, 44.02], [5.23, 11.25, 43.96], [5.23, 8.76, 43.93], [0.0, 3.51, 43.22], [5.23, 0.91, 41.59], [0.0, 10.05, 40.87], [0.0, 7.59, 40.84], [0.0, 12.78, 40.78], [0.01, 5.37, 40.6], [5.23, 2.47, 40.22], [0.0, 0.7, 39.77], [5.23, 11.35, 39.6], [5.23, 6.6, 39.29], [5.23, 8.99, 38.4], [5.22, 13.88, 38.46], [5.24, 4.31, 38.15], [0.0, 11.35, 37.73], [0.0, 1.76, 37.35], [0.01, 6.68, 37.46], [0.0, 9.07, 36.56], [0.01, 4.32, 36.35], [5.08, 0.56, 36.05], [0.0, 13.22, 35.71], [5.23, 10.36, 35.23], [5.21, 2.95, 35.06], [5.23, 7.91, 35.06], [5.23, 5.66, 35.03], [0.01, 0.42, 34.41]], "relaxed_positions_A": [[0.0, 5.69, 7.07], [3.49, 1.53, 7.07], [3.49, 5.1, 7.42], [0.0, 2.13, 7.42], [1.75, 3.61, 8.99], [5.23, 3.61, 8.99], [3.49, 2.13, 10.5], [0.01, 5.09, 10.51], [0.01, 1.45, 10.92], [3.49, 5.76, 10.92], [3.48, 2.14, 14.09], [0.0, 5.07, 14.09], [0.0, 1.48, 14.46], [3.48, 5.73, 14.46], [5.23, 0.0, 16.03], [1.74, 0.0, 16.03], [0.0, 5.73, 17.59], [3.48, 1.48, 17.59], [3.48, 5.07, 17.96], [6.97, 2.14, 17.96], [0.0, 5.74, 21.17], [3.48, 1.46, 21.17], [3.48, 5.08, 21.55], [0.0, 2.12, 21.55], [1.74, 3.6, 23.11], [5.23, 3.6, 23.11], [3.48, 2.12, 24.68], [0.0, 5.08, 24.68], [6.97, 1.46, 25.05], [3.48, 5.74, 25.05], [3.49, 2.11, 28.2], [0.0, 5.11, 28.24], [0.0, 1.5, 28.66], [3.49, 5.7, 28.67], [5.23, 14.36, 30.24], [1.74, 14.36, 30.24], [0.0, 5.79, 31.68], [3.49, 1.68, 31.63], [3.49, 5.23, 32.31], [0.0, 2.32, 32.05], [0.0, 12.89, 7.07], [3.49, 8.74, 7.07], [3.49, 12.3, 7.42], [0.0, 9.34, 7.42], [1.75, 10.82, 8.99], [5.23, 10.82, 8.99], [3.49, 9.33, 10.5], [0.01, 12.29, 10.51], [0.01, 8.66, 10.92], [3.49, 12.97, 10.92], [3.48, 9.34, 14.09], [0.0, 12.27, 14.09], [0.0, 8.68, 14.46], [3.48, 12.93, 14.46], [5.23, 7.2, 16.03], [1.74, 7.2, 16.03], [0.0, 12.93, 17.59], [3.48, 8.68, 17.59], [3.48, 12.27, 17.96], [6.97, 9.34, 17.96], [0.0, 12.95, 21.17], [3.48, 8.67, 21.17], [3.48, 12.29, 21.55], [0.0, 9.33, 21.55], [1.74, 10.81, 23.11], [5.23, 10.81, 23.11], [3.48, 9.33, 24.68], [0.0, 12.29, 24.68], [6.97, 8.67, 25.05], [3.48, 12.95, 25.05], [3.49, 9.35, 28.24], [0.0, 12.27, 28.24], [0.0, 8.73, 28.65], [3.49, 12.92, 28.69], [5.24, 7.25, 30.19], [1.74, 7.25, 30.19], [0.0, 12.85, 31.67], [3.49, 8.72, 31.66], [3.49, 12.17, 32.45], [0.0, 9.23, 32.45], [1.75, 4.03, 50.54], [3.48, 13.17, 49.79], [3.49, 10.73, 49.77], [3.49, 1.48, 49.7], [3.49, 8.47, 49.52], [1.74, 5.59, 49.18], [3.49, 3.83, 48.71], [1.74, 0.06, 48.52], [1.75, 9.71, 48.22], [1.74, 12.11, 47.36], [1.75, 2.58, 47.4], [1.74, 7.44, 47.06], [3.49, 0.07, 46.68], [3.49, 4.93, 46.36], [3.49, 9.81, 46.38], [3.49, 12.2, 45.53], [3.49, 7.44, 45.22], [1.75, 3.68, 45.05], [3.49, 1.91, 44.59], [1.74, 13.42, 44.21], [1.75, 6.02, 44.03], [1.75, 11.22, 43.97], [1.75, 8.73, 43.95], [3.49, 3.48, 43.23], [1.74, 0.88, 41.6], [3.49, 10.03, 40.88], [3.49, 7.56, 40.85], [3.49, 12.75, 40.8], [3.49, 5.35, 40.61], [1.75, 2.45, 40.23], [3.49, 0.68, 39.78], [1.74, 11.32, 39.61], [1.75, 6.57, 39.3], [1.74, 8.96, 38.41], [1.76, 13.86, 38.45], [1.74, 4.29, 38.16], [3.49, 11.28, 37.81], [3.49, 1.83, 37.42], [3.49, 6.67, 37.47], [3.49, 9.06, 36.56], [3.49, 4.32, 36.36], [1.88, 0.53, 36.06], [3.49, 13.13, 35.78], [1.76, 10.35, 35.23], [1.77, 2.93, 35.06], [1.75, 7.92, 35.05], [1.73, 5.64, 35.03], [3.49, 0.44, 33.97], [5.23, 4.03, 50.54], [-0.0, 13.17, 49.79], [0.0, 10.73, 49.77], [0.0, 1.48, 49.7], [0.0, 8.47, 49.52], [5.23, 5.59, 49.18], [0.0, 3.83, 48.71], [5.23, 0.06, 48.52], [5.23, 9.71, 48.22], [5.23, 12.11, 47.36], [5.23, 2.58, 47.4], [5.23, 7.44, 47.06], [0.0, 0.07, 46.68], [0.0, 4.93, 46.36], [0.0, 9.81, 46.38], [0.0, 12.2, 45.53], [0.0, 7.44, 45.22], [5.23, 3.68, 45.05], [0.0, 1.91, 44.59], [5.23, 13.42, 44.21], [5.23, 6.02, 44.03], [5.23, 11.22, 43.97], [5.23, 8.73, 43.95], [0.0, 3.48, 43.23], [5.23, 0.88, 41.6], [0.0, 10.03, 40.88], [0.0, 7.56, 40.85], [0.0, 12.75, 40.8], [0.01, 5.35, 40.61], [5.23, 2.45, 40.23], [0.0, 0.68, 39.78], [5.23, 11.32, 39.61], [5.23, 6.57, 39.3], [5.24, 8.96, 38.41], [5.21, 13.86, 38.45], [5.24, 4.29, 38.15], [0.0, 11.34, 37.75], [0.0, 1.75, 37.37], [0.0, 6.67, 37.46], [0.0, 9.07, 36.55], [0.0, 4.29, 36.36], [5.09, 0.53, 36.06], [0.0, 13.19, 35.71], [5.22, 10.35, 35.23], [5.21, 2.93, 35.06], [5.22, 7.92, 35.05], [5.24, 5.64, 35.03], [0.0, 0.38, 34.39]], "largest_force_eV_per_A": 0.03}, "run_times": ["structure search with the learned potential PET-MAD and D3 (176 atoms): 429 s on 16 vCPUs (AMD EPYC).", "r²SCAN+rVV10 potentials and edges of a bulk crystal in our DFT code (10 atoms): 10 s on 16 vCPUs (AMD EPYC).", "HSE06 band edges of a bulk crystal in our DFT code (10 atoms): 20 s on 16 vCPUs (AMD EPYC).", "r²SCAN+rVV10 relaxation of a slab in our DFT code, 3 runs (80 to 176 atoms): 112 to 2,209 s each on 16 vCPUs (Intel Xeon).", "r²SCAN+rVV10 single point of a slab in our DFT code (176 atoms): 572 s on 60 vCPUs (Intel Xeon).", "r²SCAN+rVV10 single point of a slab in our DFT code, 2 runs (80 to 96 atoms): 204 to 206 s each on 16 vCPUs (AMD EPYC, Intel Xeon)."]}